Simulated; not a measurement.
{"property": "ideal tensile strength", "host": "Cu", "host_structure": "fcc", "load": "tension along [2 1 1]", "series": ["Ideal strengths of fcc Cu", "The ideal strength of fcc crystals in tension along [2 1 1]"], "definition": "The crystal is stretched along [2 1 1], which is z, with its atoms and the other five stresses relaxed. The x axis is along [0 1 -1]. The ideal strength is the first peak of the true stress against the engineering strain, along a path that keeps the cell's periodicity and the symmetry that the load leaves. It is an upper bound for a crystal with no defects, and real ones usually fail far below it.", "method": "r²SCAN, PBEsol and RPBE each relaxed the crystal and followed its own path, in VASP 6.6.1 (a patched build), in a cell of 1 atom with 54,872 k-points and Methfessel–Paxton smearing of 0.3 eV. All values are from plane waves to 600 eV and the PAW dataset Cu_GW. Stresses were corrected for the basis's Pulay stress. An optimiser of ours relaxed whatever the load's symmetry leaves free, until what was left should change the stress by about 1% or 0.02 GPa, though a point, even the peak, can be some 6% high where the crystal is about to give way. The highest point was then nudged, within that symmetry, and relaxed again more tightly. A fall of under 2% or 0.12 GPa isn't counted as a peak. The peak is the highest calculated point, so its strain can be off by half a step, and its stress can be about 2% low. The runs had no spin. r²SCAN's path was tested near its highest stress, and further back if it was unstable there. The test took the phonons by finite displacements (Phonopy), at the 32 wavevectors of a supercell of 32 atoms with 324 k-points, and long waves in every direction from the elastic constants under that stress. It misses instabilities at other wavevectors, and any that has healed by that strain. Wavevectors are in the conventional cell's reciprocal vectors. There is no spin–orbit coupling, zero-point motion or temperature.", "known_errors": "On the cases calculated so far, the main method missed its check against published measurements, most of them taken from abstracts or at second hand: the limit in tension should be at least the strength of the best whiskers, nanowires and sheets, and was 2.4 times that at the median of 31 axes. But it was over 10% below in 5, mostly fcc metals along [1 1 0], whose measurements are themselves doubtful. Over all, the order was right in 84% of the pairs whose measurements differ by over 30%. In a sample of cases, a finer k-mesh with less smearing moved most peaks by under 1%, but several metals' by up to 7%. Where a curve pauses, the mesh can also decide whether that pause counts as the first peak, and so change the value severalfold. Single points in a second code, our DFT code, on the same structures gave most peak stresses within 2%, and all over 1 GPa within 6%. A metal's first slope is less certain than its peak. ", "peak_stress_GPa": {"r2SCAN": 15.0, "PBEsol": 15.4, "RPBE": 11.8}, "agreement": "The methods span 3.6 GPa, or 26% of their mean size.", "strain_at_the_peak_percent": {"r2SCAN": 20.0, "PBEsol": 20.0, "RPBE": 20.0}, "how_the_path_ends": {"r2SCAN, PBEsol and RPBE": "The stress passes through a smooth peak."}, "earlier_instability": "In r²SCAN the path becomes unstable at about 8.1% strain and 10.5 GPa, which is 70% of its highest stress, by a long elastic wave that runs along about (1, 0, 0) in x, y and z and moves the atoms along (0, -0.6, -0.8). Beyond that the crystal would leave this path. It may fail there, or turn into a less symmetric form that carries more, which wasn't followed.", "peak_stress_over_modulus_under_this_load_r2SCAN": 0.094, "unstrained_crystal": {"space_group": "Fm-3m (225)", "conventional_cell_to_which_the_indices_refer": {"r2SCAN": {"a_ang": 3.573}, "PBEsol": {"a_ang": 3.563}, "RPBE": {"a_ang": 3.673}}, "modulus_under_this_load_from_the_elastic_constants_r2SCAN_GPa": 159, "the_same_from_a_parabola_through_the_path's_first_three_points_r2SCAN_GPa": 162, "structure_r2SCAN": {"cell_ang": [[0.0, 2.063, 1.459], [-1.263, 0.0, 2.188], [1.263, 0.0, 2.188]], "atoms_ang": ["Cu 0.000 0.000 0.000"]}}, "path_r2SCAN": {"columns": ["strain_percent", "stress_GPa", "energy_meV_per_atom", "volume_change_percent", "strain_along_x_percent", "strain_along_y_percent", "the_Cu–Cu_bond_that_stretches_most_ang"], "rows": ["0.0 | -0.03 | 0.0 | 0.0 | 0.0 | 0.0 | 2.527", "1.0 | 1.56 | 0.6 | 0.3 | -0.5 | -0.2 | 2.543", "2.5 | 3.84 | 3.5 | 0.9 | -1.0 | -0.5 | 2.568", "5.0 | 7.2 | 13.2 | 1.9 | -1.8 | -1.2 | 2.611", "7.5 | 9.97 | 27.9 | 2.9 | -2.4 | -2.0 | 2.656", "10.0 | 12.1 | 46.6 | 3.9 | -2.8 | -2.9 | 2.702", "12.5 | 13.5 | 67.9 | 4.8 | -3.0 | -3.9 | 2.75", "15.0 | 14.4 | 90.9 | 5.8 | -3.2 | -4.9 | 2.798", "17.5 | 14.8 | 114.7 | 6.6 | -3.4 | -6.1 | 2.846", "20.0 | 15.0 | 138.5 | 7.4 | -3.5 | -7.2 | 2.895", "22.5 | 14.6 | 161.9 | 8.2 | -3.6 | -8.4 | 2.944"]}, "tests_of_stability_r2SCAN": {"columns": ["strain_percent", "lowest_phonon", "stiffness_of_the_softest_long_wave_GPa"], "rows": ["5.0 | 2.54 THz at q = (0.5, 0.5, 0.5) | 10.3", "7.5 | 2.04 THz at q = (0.5, 0.5, 0.5) | 1.7", "10.0 | 1.51 THz at q = (0.5, 0.5, 0.5) | -5.7", "15.0 | 1.35i THz at q = (0, 0.5, -0.5) | -17.0"]}, "path_PBEsol_strain_percent_and_stress_GPa": "0.0 0.0; 1.0 1.6; 2.5 3.96; 5.0 7.4; 7.5 10.2; 10.0 12.4; 12.5 13.9; 15.0 14.8; 17.5 15.3; 20.0 15.4; 22.5 15.2; 25.0 14.6", "path_RPBE_strain_percent_and_stress_GPa": "0.0 0.0; 1.0 1.23; 2.5 3.03; 5.0 5.7; 7.5 7.83; 10.0 9.51; 12.5 10.6; 15.0 11.3; 17.5 11.7; 20.0 11.8; 22.5 11.6; 25.0 11.2", "at_the_highest_stress_r2SCAN": {"space_group": "C2/m (12)", "stresses_xx_yy_zz_yz_xz_xy_GPa_tension_positive": [0.0, -0.01, 15.0, 0.0, 0.0, 0.0], "bonds_in_the_cell_with_their_lengths_unstrained_and_here_ang": ["2 Cu–Cu: 2.53 to 2.89", "2 Cu–Cu: 2.53 to 2.51", "1 Cu–Cu: 2.53 to 2.46", "1 Cu–Cu: 2.53 to 2.44"], "structure": {"cell_ang": [[0.0, 1.915, 1.55], [-1.219, 0.0, 2.626], [1.219, 0.0, 2.626]], "atoms_ang": ["Cu 0.000 0.000 0.000"]}}, "run_times": ["r²SCAN relaxation of the crystal, in VASP (1 atoms): 227 s on 16 vCPUs (AMD EPYC).", "r²SCAN relaxations along the path, in VASP, 7 runs (1 atoms): 1,226 to 1,815 s each on 16 vCPUs (AMD EPYC).", "r²SCAN phonons and stiffness of the unstrained crystal, in VASP (32 atoms): 7,975 s on 32 vCPUs (AMD EPYC).", "r²SCAN phonons and stiffness of the strained crystal, in VASP, 4 runs (32 atoms): 6,921 to 8,061 s each on 32 vCPUs (AMD EPYC, Intel Xeon).", "PBEsol relaxation of the crystal, in VASP (1 atoms): 38 s on 16 vCPUs (AMD EPYC).", "PBEsol relaxations along the path, in VASP, 2 runs (1 atoms): 1,261 to 1,579 s each on 16 vCPUs (AMD EPYC, Intel Xeon).", "RPBE relaxation of the crystal, in VASP (1 atoms): 43 s on 16 vCPUs (AMD EPYC).", "RPBE relaxations along the path, in VASP, 2 runs (1 atoms): 1,341 to 1,618 s each on 16 vCPUs (AMD EPYC)."]}